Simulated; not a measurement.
{"material": "C2/m MgMoO₄(010) on C2/m HgCdO₂(11-1)", "family": "junctions of semiconductors and insulators", "design": {"substrate": "HgCdO2", "film": "MgMoO4", "fit": 1}, "method": "One abrupt interface between two stoichiometric slabs in vacuum, at 0 K, with the film strained to the substrate. Indices are on the axes of each space group's standard setting. Each crystal was relaxed beforehand in r²SCAN+rVV10 in VASP. The learned potential PET-MAD ranked its faces and endings, and with D3 chose the arrangement, and but for magnetic metals and some other magnets set the film's thinning and inner displacements and each slab's far face, which DFT holds as they are. r²SCAN+rVV10 in our DFT code (PAW, 480 eV, dipole correction) relaxed up to 6 Å on each side of the interface, and the same atoms of each slab alone, for up to three pairs of endings. The values are those of the pair with the highest work of separation less the cost of its two cuts, which is the potential's less what the bare slabs gain in DFT. Band edges are those of the unstrained bulk crystals in HSE06, plus any spin–orbit shift from r²SCAN in VASP, lined up by the atoms' potentials in each slab's middle, and followed to the interface along any field there.", "check_against_measurements": {"summary": "The valence offsets were compared with published measurements on 103 pairs, whatever face was measured, and the conduction offsets on 40, many of them derived from measured gaps. They were 0.91 and 0.93 eV off (root mean square). Half of the valence offsets were within 0.38 eV, but 19 missed by over 1 eV, and the worst by 3.9 eV. Sorted afterwards, those with a face that is said to be made neutral by a partly filled plane, or with a warning of a field, did no better than predicting no change, and those with a gap of over 6 eV were about 1.2 eV off. The work and the dipole are unchecked. About a fifth of the library was added after this comparison: most of its magnets, ordered alloys and semimetals, every crystal of over 24 atoms, and those with Pr, Nd or a noble gas.", "properties": {"valence offset": {"bar": "missed, with a mean error in a change of 0.92 eV, against a bar of 0.35 and 1.76 for predicting no change", "least_change_taken_as_resolved": "0.95 eV"}, "conduction offset": {"bar": "missed, with a mean error in a change of 0.70 eV, against a bar of 0.35 and 1.42 for predicting no change", "least_change_taken_as_resolved": "0.95 eV"}}}, "known_limit": "Our DFT code often warns that a k-mesh, which is shifted off Γ, lacks the crystal's symmetry. For 107 bulk crystals with that warning, the HSE06 gaps were within 0.1 eV of VASP's. Its effect on the slabs is untested.", "warnings": ["Nothing tests how far the two crystals would react in time, or whether this interface could be grown. Other faces, endings or oxygen contents can give very different values."], "caution": "Some of these results are doubtful; see the notes after them.", "substrate": {"formula": "HgCdO2", "space_group": "C2/m", "lattice_lengths_A": [6.019, 3.463, 6.466], "face": "(11-1)", "cells_in_the_ending": 1, "outer_planes_before_relaxing": "O, HgCd at 0.6 Å, O at 1.1 Å, O at 2.8 Å", "on_the_relaxed_bare_face": "each element's outermost atom lies at a depth of 0.0 Å for O, 0.4 Å for Hg and 0.5 Å for Cd", "hse06_gap_eV": 1.85, "r2scan_rvv10_gap_without_spin_orbit_coupling_eV": 0.79, "spin_orbit_coupling_included": true, "bare_ionisation_energy_eV": 6.23, "bare_electron_affinity_eV": 4.38}, "film": {"formula": "MgMoO4", "space_group": "C2/m", "lattice_lengths_A": [10.24, 9.211, 7.018], "face": "(010)", "cells_in_the_ending": 1, "outer_planes_before_relaxing": "MgO₂, Mo at 0.9 Å, O₄ at 1.8 Å (the cut goes through a plane of MgO₆, and leaves it partly filled, with MgO₂)", "on_the_relaxed_bare_face": "each element's outermost atom lies at a depth of 0.0 Å for O, 0.5 Å for Mg and 0.9 Å for Mo", "note": "The lattice lengths are the unstrained crystal's, and the bare levels the strained film's.", "hse06_gap_eV": 5.12, "r2scan_rvv10_gap_without_spin_orbit_coupling_eV": 4.03, "spin_orbit_coupling_included": true, "bare_ionisation_energy_eV": 7.82, "bare_electron_affinity_eV": 2.7}, "fit": "1 cell of MgMoO₄(010) on 3 of HgCdO₂(11-1), with [001] along [011], in 69.1 Å² and 192 atoms; the film is strained by +4.8% and −3.9% in the plane and +0.2% along its normal", "values": {"valence_offset_eV": -1.41, "conduction_offset_eV": 1.85, "work_of_separation_J_per_m2": 0.54, "shortest_distance_across_A": 2.0, "interface_dipole_eV": 0.17, "alignment": "straddling (type I), with the lower conduction edge in HgCdO₂ and the higher valence edge in HgCdO₂"}, "standard_errors": {}, "definitions": {"valence_offset_eV": "The film's valence edge less the substrate's.", "conduction_offset_eV": "The film's conduction edge less the substrate's.", "work_of_separation_J_per_m2": "The energy to part the interface into two relaxed slabs, with the film still strained.", "shortest_distance_across_A": "The shortest distance between an atom of the substrate and one of the film.", "interface_dipole_eV": "How far joining raises the film's levels against the substrate's, from where a common vacuum level puts them."}, "search": ["the learned potential PET-MAD, with D3's dispersion, relaxed 32 placings, and has a work of separation of 0.54 J/m² for this one", "HgCdO₂ ends, before relaxing and in one cell of its face, in O, HgCd at 0.6 Å, O at 1.1 Å, O at 2.8 Å", "MgMoO₄ ends, before relaxing and in one cell of its face, in MgO₂, Mo at 0.9 Å, O₄ at 1.8 Å (the cut goes through a plane of MgO₆, and leaves it partly filled, with MgO₂)"], "other_endings": [], "bonding": "shortest distance across 2.00 Å (Mg–O, the film's atom first); contacts within 1.17 times their covalent radii and 0.7 Å of both atoms' shortest: Mg–O 1.4 per nm² at 2.00 Å, O–Cd 1.4 per nm² at 2.37 Å", "structure": {"cell_A": [[3.127, 6.635, 0.0], [-7.289, 6.635, 0.0], [0.0, 0.0, 56.0]], "symbols": "O Hg Cd O O Hg Cd O O Hg Cd O O Hg Cd O O Hg Cd O O Hg Cd O O Hg Cd O O Hg Cd O O Hg Cd O O Hg Cd O O Hg Cd O O Hg Cd O O Hg Cd O O Hg Cd O O Hg Cd O O Hg Cd O O Hg Cd O O Hg Cd O O Hg Cd O O Hg Cd O O Hg Cd O O Hg Cd O O Hg Cd O O Hg Cd O O O Mg Mo O O O O Mg Mg Mo Mo O O O O O O O O O O Mg Mo Mo Mg O O O O O O Mg Mg Mo Mo O O O O O O O O O O Mg Mo Mo Mg O O O O O O Mg Mg Mo Mo O O O O O O O O O O Mg Mo Mo Mg O O O O O O Mg Mg Mo Mo O O O O O O O O Mo Mg O O", "substrate_atoms": 96, "positions_from_the_learned_potential_A": [[-5.1, 5.25, 6.64], [-1.78, 7.18, 7.02], [-3.7, 10.59, 7.14], [-1.94, 9.11, 7.45], [-3.69, 10.78, 9.42], [-3.86, 12.68, 9.89], [-1.96, 9.35, 9.81], [-3.69, 7.94, 10.35], [-1.95, 9.7, 12.09], [-5.25, 4.97, 12.65], [-3.69, 8.29, 12.65], [-1.95, 6.87, 13.22], [-3.68, 8.71, 14.92], [-3.85, 10.61, 15.48], [-1.94, 7.29, 15.48], [-4.02, 12.51, 16.05], [-1.94, 7.71, 17.75], [-2.11, 9.62, 18.32], [-4.02, 12.93, 18.32], [-2.28, 11.52, 18.88], [-3.66, 6.72, 20.59], [-3.83, 8.62, 21.15], [-5.4, 5.3, 21.15], [-4.0, 10.52, 21.71], [-5.4, 5.65, 23.44], [-2.09, 7.55, 23.92], [-4.01, 10.89, 23.98], [-2.27, 9.45, 24.41], [-4.03, 11.17, 26.34], [-3.84, 6.49, 26.79], [-2.27, 9.72, 26.66], [-0.53, 8.35, 27.34], [1.84, 5.25, 6.64], [-5.25, 7.18, 7.02], [0.12, 3.95, 7.14], [-5.41, 9.11, 7.45], [0.13, 4.14, 9.42], [-0.05, 6.04, 9.89], [-5.43, 9.35, 9.81], [0.12, 1.31, 10.35], [-5.43, 9.7, 12.09], [1.69, 4.97, 12.65], [0.13, 1.65, 12.65], [-5.42, 6.87, 13.22], [0.14, 2.07, 14.92], [-0.03, 3.97, 15.48], [-5.42, 7.29, 15.48], [-0.21, 5.88, 16.05], [-5.41, 7.71, 17.75], [-5.58, 9.62, 18.32], [-0.2, 6.3, 18.32], [1.54, 4.88, 18.88], [-7.14, 6.72, 20.59], [-0.02, 1.99, 21.15], [1.55, 5.3, 21.15], [-0.19, 3.89, 21.71], [1.55, 5.67, 23.44], [-5.57, 7.55, 23.91], [-0.19, 4.24, 23.97], [-5.74, 9.45, 24.39], [-0.16, 4.53, 26.27], [-4.19, 13.1, 26.78], [-5.73, 9.66, 26.66], [-3.96, 8.41, 27.2], [-1.63, 5.25, 6.64], [1.69, 7.18, 7.02], [-3.35, 3.95, 7.14], [-1.59, 2.47, 7.45], [-3.34, 4.14, 9.42], [-3.52, 6.04, 9.89], [-1.61, 2.71, 9.81], [-0.22, 7.94, 10.35], [-1.61, 3.07, 12.09], [-1.78, 4.97, 12.65], [-0.22, 8.29, 12.65], [1.52, 6.87, 13.22], [-0.21, 8.71, 14.92], [-3.51, 3.97, 15.48], [1.53, 7.29, 15.48], [-3.68, 5.88, 16.05], [1.54, 7.71, 17.75], [-1.76, 2.98, 18.32], [-3.67, 6.3, 18.32], [-1.93, 4.88, 18.88], [-0.19, 6.72, 20.59], [-0.36, 8.62, 21.15], [-1.93, 5.3, 21.15], [-3.66, 3.89, 21.71], [-1.92, 5.66, 23.44], [1.37, 7.56, 23.96], [-3.66, 4.26, 23.98], [-1.95, 2.82, 24.48], [-3.71, 4.56, 26.3], [-0.35, 6.45, 26.74], [-1.92, 3.12, 26.75], [-0.18, 1.75, 27.17], [-5.11, 9.75, 49.35], [-6.38, 6.85, 49.36], [-4.17, 11.63, 48.83], [-5.74, 8.3, 48.49], [1.79, 5.56, 47.57], [-2.86, 11.05, 47.56], [0.2, 2.2, 47.49], [-4.39, 7.76, 47.5], [-3.15, 7.28, 46.01], [-1.05, 2.69, 46.02], [-2.01, 10.77, 46.06], [0.94, 5.83, 46.06], [-1.73, 8.99, 45.98], [0.66, 7.61, 45.99], [-3.76, 5.26, 46.01], [-0.44, 4.71, 46.02], [-4.36, 8.06, 44.71], [0.16, 1.91, 44.71], [-1.79, 6.59, 44.66], [-2.4, 3.37, 44.66], [-2.99, 11.1, 44.66], [1.92, 5.49, 44.67], [-0.53, 8.3, 44.46], [-2.1, 4.98, 43.86], [-5.74, 8.3, 43.7], [-4.18, 11.62, 43.14], [-1.66, 8.94, 42.91], [0.6, 7.66, 42.92], [-6.09, 6.73, 42.89], [-5.4, 9.87, 42.89], [-3.49, 5.21, 42.83], [-0.71, 4.76, 42.83], [0.55, 3.95, 41.48], [-4.76, 6.02, 41.48], [1.53, 7.46, 41.48], [-2.6, 9.15, 41.48], [1.98, 5.67, 41.48], [-3.05, 10.93, 41.48], [-0.31, 2.06, 41.48], [-3.89, 7.92, 41.48], [-0.71, 4.75, 40.13], [-3.49, 5.22, 40.13], [-5.4, 9.87, 40.07], [-6.09, 6.73, 40.07], [0.59, 7.64, 40.03], [-1.66, 8.97, 40.03], [-4.18, 11.62, 39.83], [-5.74, 8.3, 39.23], [-2.1, 4.99, 39.12], [-0.54, 8.3, 38.51], [1.98, 5.65, 38.32], [-3.05, 10.95, 38.32], [-2.45, 3.41, 38.28], [-1.76, 6.56, 38.27], [0.16, 1.9, 38.22], [-4.35, 8.07, 38.21], [-3.09, 7.26, 36.86], [-1.11, 2.7, 36.87], [-2.11, 10.77, 36.87], [1.04, 5.83, 36.87], [-1.66, 8.99, 36.86], [0.6, 7.61, 36.87], [-3.96, 5.37, 36.86], [-0.24, 4.6, 36.87], [-4.38, 8.01, 35.44], [0.18, 1.95, 35.44], [-1.75, 6.58, 35.5], [-2.46, 3.4, 35.5], [-3.04, 10.98, 35.43], [1.98, 5.62, 35.43], [-0.54, 8.3, 35.2], [-2.08, 4.98, 34.71], [-5.74, 8.3, 34.41], [-4.17, 11.61, 33.87], [-1.72, 8.79, 33.65], [0.66, 7.8, 33.67], [-6.07, 6.68, 33.64], [-5.38, 9.91, 33.63], [-3.42, 5.24, 33.64], [-0.67, 4.71, 33.76], [0.52, 3.99, 32.39], [-4.71, 5.97, 32.36], [1.62, 7.48, 32.26], [-2.67, 9.12, 32.24], [1.9, 5.69, 32.34], [-2.97, 10.91, 32.34], [-0.12, 1.97, 32.32], [-4.05, 7.99, 32.27], [-0.75, 4.53, 31.01], [-3.55, 5.43, 30.87], [0.74, 7.76, 30.77], [-1.79, 8.87, 30.75], [-2.1, 4.98, 29.99], [-0.52, 8.32, 29.33], [-2.56, 3.56, 29.01], [-1.55, 6.38, 29.06]], "relaxed_positions_A": [[-5.1, 5.25, 6.64], [-1.78, 7.18, 7.02], [-3.7, 10.59, 7.14], [-1.94, 9.11, 7.45], [-3.69, 10.78, 9.42], [-3.86, 12.68, 9.89], [-1.96, 9.35, 9.81], [-3.69, 7.94, 10.35], [-1.95, 9.7, 12.09], [-5.25, 4.97, 12.65], [-3.69, 8.29, 12.65], [-1.95, 6.87, 13.22], [-3.68, 8.71, 14.92], [-3.85, 10.61, 15.48], [-1.94, 7.29, 15.48], [-4.02, 12.51, 16.05], [-1.94, 7.71, 17.75], [-2.11, 9.62, 18.32], [-4.02, 12.93, 18.32], [-2.28, 11.52, 18.88], [-3.66, 6.72, 20.59], [-3.83, 8.62, 21.15], [-5.4, 5.3, 21.15], [-4.0, 10.52, 21.71], [-5.4, 5.66, 23.44], [-2.1, 7.56, 23.92], [-4.01, 10.91, 23.98], [-2.27, 9.47, 24.41], [-4.04, 11.19, 26.34], [-3.83, 6.5, 26.79], [-2.27, 9.75, 26.66], [-0.52, 8.37, 27.34], [1.84, 5.25, 6.64], [-5.25, 7.18, 7.02], [0.12, 3.95, 7.14], [-5.41, 9.11, 7.45], [0.13, 4.14, 9.42], [-0.05, 6.04, 9.89], [-5.43, 9.35, 9.81], [0.12, 1.31, 10.35], [-5.43, 9.7, 12.09], [1.69, 4.97, 12.65], [0.13, 1.65, 12.65], [-5.42, 6.87, 13.22], [0.14, 2.07, 14.92], [-0.03, 3.97, 15.48], [-5.42, 7.29, 15.48], [-0.21, 5.88, 16.05], [-5.41, 7.71, 17.75], [-5.58, 9.62, 18.32], [-0.2, 6.3, 18.32], [1.54, 4.88, 18.88], [-7.14, 6.72, 20.59], [-0.02, 1.99, 21.15], [1.55, 5.3, 21.15], [-0.19, 3.89, 21.71], [1.55, 5.68, 23.44], [-5.56, 7.56, 23.91], [-0.19, 4.25, 23.97], [-5.73, 9.46, 24.39], [-0.16, 4.54, 26.26], [-4.19, 13.12, 26.78], [-5.73, 9.68, 26.67], [-3.95, 8.43, 27.21], [-1.63, 5.25, 6.64], [1.69, 7.18, 7.02], [-3.35, 3.95, 7.14], [-1.59, 2.47, 7.45], [-3.34, 4.14, 9.42], [-3.52, 6.04, 9.89], [-1.61, 2.71, 9.81], [-0.22, 7.94, 10.35], [-1.61, 3.07, 12.09], [-1.78, 4.97, 12.65], [-0.22, 8.29, 12.65], [1.52, 6.87, 13.22], [-0.21, 8.71, 14.92], [-3.51, 3.97, 15.48], [1.53, 7.29, 15.48], [-3.68, 5.88, 16.05], [1.54, 7.71, 17.75], [-1.76, 2.98, 18.32], [-3.67, 6.3, 18.32], [-1.93, 4.88, 18.88], [-0.19, 6.72, 20.59], [-0.36, 8.62, 21.15], [-1.93, 5.3, 21.15], [-3.66, 3.89, 21.71], [-1.92, 5.66, 23.44], [1.37, 7.57, 23.96], [-3.66, 4.27, 23.98], [-1.95, 2.83, 24.48], [-3.72, 4.57, 26.3], [-0.35, 6.46, 26.73], [-1.92, 3.14, 26.75], [-0.18, 1.77, 27.18], [-5.11, 9.75, 49.35], [-6.38, 6.85, 49.35], [-4.17, 11.63, 48.83], [-5.74, 8.3, 48.49], [1.79, 5.56, 47.57], [-2.86, 11.05, 47.56], [0.2, 2.2, 47.49], [-4.39, 7.76, 47.49], [-3.15, 7.28, 46.01], [-1.05, 2.69, 46.01], [-2.01, 10.77, 46.05], [0.95, 5.83, 46.06], [-1.73, 8.99, 45.98], [0.67, 7.61, 45.98], [-3.75, 5.26, 46.0], [-0.44, 4.71, 46.02], [-4.36, 8.06, 44.71], [0.16, 1.91, 44.71], [-1.79, 6.6, 44.66], [-2.4, 3.38, 44.66], [-2.98, 11.1, 44.66], [1.92, 5.49, 44.67], [-0.53, 8.3, 44.45], [-2.09, 4.99, 43.86], [-5.74, 8.3, 43.7], [-4.18, 11.62, 43.13], [-1.66, 8.94, 42.91], [0.6, 7.66, 42.92], [-6.09, 6.73, 42.89], [-5.4, 9.87, 42.88], [-3.48, 5.22, 42.83], [-0.7, 4.76, 42.83], [0.56, 3.95, 41.48], [-4.75, 6.02, 41.48], [1.54, 7.46, 41.48], [-2.6, 9.15, 41.48], [1.99, 5.68, 41.48], [-3.04, 10.93, 41.48], [-0.31, 2.06, 41.48], [-3.88, 7.92, 41.48], [-0.71, 4.75, 40.13], [-3.49, 5.22, 40.13], [-5.4, 9.87, 40.07], [-6.09, 6.73, 40.07], [0.6, 7.64, 40.03], [-1.66, 8.97, 40.03], [-4.18, 11.62, 39.83], [-5.74, 8.3, 39.23], [-2.1, 4.99, 39.11], [-0.53, 8.3, 38.51], [1.98, 5.65, 38.31], [-3.05, 10.95, 38.31], [-2.44, 3.42, 38.27], [-1.75, 6.56, 38.27], [0.16, 1.9, 38.21], [-4.35, 8.07, 38.21], [-3.09, 7.26, 36.86], [-1.11, 2.7, 36.87], [-2.11, 10.77, 36.86], [1.05, 5.83, 36.86], [-1.66, 8.99, 36.86], [0.6, 7.61, 36.86], [-3.95, 5.37, 36.86], [-0.24, 4.6, 36.87], [-4.37, 8.02, 35.44], [0.18, 1.94, 35.44], [-1.75, 6.58, 35.49], [-2.45, 3.4, 35.49], [-3.04, 10.96, 35.42], [1.99, 5.64, 35.43], [-0.53, 8.3, 35.18], [-2.08, 4.98, 34.7], [-5.74, 8.3, 34.41], [-4.17, 11.62, 33.88], [-1.73, 8.8, 33.64], [0.67, 7.8, 33.64], [-6.06, 6.67, 33.64], [-5.38, 9.92, 33.64], [-3.41, 5.23, 33.63], [-0.66, 4.72, 33.75], [0.53, 3.99, 32.38], [-4.7, 5.98, 32.35], [1.63, 7.48, 32.24], [-2.68, 9.13, 32.23], [1.92, 5.7, 32.33], [-2.98, 10.91, 32.33], [-0.1, 1.96, 32.31], [-4.06, 8.0, 32.27], [-0.76, 4.54, 31.01], [-3.56, 5.45, 30.84], [0.76, 7.75, 30.74], [-1.8, 8.88, 30.73], [-2.11, 4.99, 29.98], [-0.52, 8.32, 29.34], [-2.55, 3.57, 28.99], [-1.54, 6.38, 29.04]], "largest_force_eV_per_A": 0.048}, "notes_on_the_results": {"warnings": ["MgMoO₄'s bare levels, and so the dipole, are those of its partly filled plane, and may be far from a real surface's. So may the line-up, where the crystals hardly bond."]}, "run_times": ["structure search with the learned potential PET-MAD and D3 (192 atoms): 592 s on 16 vCPUs (AMD EPYC).", "r²SCAN+rVV10 potentials and edges of a bulk crystal in our DFT code, 2 runs (4 to 24 atoms): 4 to 17 s each on 16 vCPUs (AMD EPYC, Intel Xeon).", "HSE06 band edges of a bulk crystal in our DFT code (4 atoms): 6 s on 16 vCPUs (AMD EPYC).", "HSE06 band edges of a bulk crystal in our DFT code (24 atoms): 19 s on 60 vCPUs (AMD EPYC).", "r²SCAN+rVV10 relaxation of a slab in our DFT code, 3 runs (96 to 192 atoms): 109 to 708 s each on 16 vCPUs (AMD EPYC, Intel Xeon).", "r²SCAN+rVV10 single point of a slab in our DFT code, 3 runs (96 to 192 atoms): 58 to 206 s each on 16 vCPUs (AMD EPYC)."]}